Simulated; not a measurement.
{"material": "P4/nmm BaHCl(101) on Pnnm RuP₂(101)", "family": "junctions of semiconductors and insulators", "design": {"substrate": "RuP2", "film": "BaHCl", "fit": 1}, "method": "One abrupt interface between two stoichiometric slabs in vacuum, at 0 K, with the film strained to the substrate. Indices are on the axes of each space group's standard setting. Each crystal was relaxed beforehand in r²SCAN+rVV10 in VASP. The learned potential PET-MAD ranked its faces and endings, and with D3 chose the arrangement, and but for magnetic metals and some other magnets set the film's thinning and inner displacements and each slab's far face, which DFT holds as they are. r²SCAN+rVV10 in our DFT code (PAW, 480 eV, dipole correction) relaxed up to 6 Å on each side of the interface, and the same atoms of each slab alone, for up to three pairs of endings. The values are those of the pair with the highest work of separation less the cost of its two cuts, which is the potential's less what the bare slabs gain in DFT. Band edges are those of the unstrained bulk crystals in HSE06, plus any spin–orbit shift from r²SCAN in VASP, lined up by the atoms' potentials in each slab's middle, and followed to the interface along any field there.", "check_against_measurements": {"summary": "The valence offsets were compared with published measurements on 103 pairs, whatever face was measured, and the conduction offsets on 40, many of them derived from measured gaps. They were 0.91 and 0.93 eV off (root mean square). Half of the valence offsets were within 0.38 eV, but 19 missed by over 1 eV, and the worst by 3.9 eV. Sorted afterwards, those with a face that is said to be made neutral by a partly filled plane, or with a warning of a field, did no better than predicting no change, and those with a gap of over 6 eV were about 1.2 eV off. The work and the dipole are unchecked. About a fifth of the library was added after this comparison: most of its magnets, ordered alloys and semimetals, every crystal of over 24 atoms, and those with Pr, Nd or a noble gas.", "properties": {"valence offset": {"bar": "missed, with a mean error in a change of 0.92 eV, against a bar of 0.35 and 1.76 for predicting no change", "least_change_taken_as_resolved": "0.95 eV"}, "conduction offset": {"bar": "missed, with a mean error in a change of 0.70 eV, against a bar of 0.35 and 1.42 for predicting no change", "least_change_taken_as_resolved": "0.95 eV"}}}, "warnings": ["Nothing tests how far the two crystals would react in time, or whether this interface could be grown. Other faces, endings or oxygen contents can give very different values."], "caution": "Some of these results are doubtful; see the notes after them.", "substrate": {"formula": "RuP2", "space_group": "Pnnm", "lattice_lengths_A": [5.105, 5.891, 2.889], "face": "(101)", "cells_in_the_ending": 1, "outer_planes_before_relaxing": "P₂, Ru₂ at 0.4 Å, P₂ at 0.8 Å, P₂ at 2.5 Å", "on_the_relaxed_bare_face": "each element's outermost atom lies at a depth of 0.0 Å for P and 0.4 Å for Ru", "hse06_gap_eV": 1.05, "r2scan_rvv10_gap_without_spin_orbit_coupling_eV": 0.61, "spin_orbit_coupling_included": true, "bare_ionisation_energy_eV": 5.53, "bare_electron_affinity_eV": 4.49}, "film": {"formula": "BaHCl", "space_group": "P4/nmm", "lattice_lengths_A": [4.369, 4.369, 7.188], "face": "(101)", "cells_in_the_ending": 1, "outer_planes_before_relaxing": "Cl, H at 0.6 Å, Ba at 1.3 Å, Ba at 1.7 Å", "on_the_relaxed_bare_face": "each element's outermost atom lies at a depth of 0.0 Å for Cl, 0.5 Å for H and 1.2 Å for Ba", "note": "The lattice lengths are the unstrained crystal's, and the bare levels the strained film's.", "hse06_gap_eV": 4.43, "r2scan_rvv10_gap_without_spin_orbit_coupling_eV": 3.65, "spin_orbit_coupling_included": true, "bare_ionisation_energy_eV": 6.76, "bare_electron_affinity_eV": 2.33}, "fit": "2 cells of BaHCl(101) on 2 of RuP₂(101), with [10-1] along [11-1], in 69.1 Å² and 168 atoms; the film is strained by −1.1% and −4.9% in the plane and +2.2% along its normal", "values": {"valence_offset_eV": -1.88, "conduction_offset_eV": 1.51, "work_of_separation_J_per_m2": 1.12, "shortest_distance_across_A": 1.7, "interface_dipole_eV": -0.65, "alignment": "straddling (type I), with the lower conduction edge in RuP₂ and the higher valence edge in RuP₂"}, "standard_errors": {}, "definitions": {"valence_offset_eV": "The film's valence edge less the substrate's.", "conduction_offset_eV": "The film's conduction edge less the substrate's.", "work_of_separation_J_per_m2": "The energy to part the interface into two relaxed slabs, with the film still strained.", "shortest_distance_across_A": "The shortest distance between an atom of the substrate and one of the film.", "interface_dipole_eV": "How far joining raises the film's levels against the substrate's, from where a common vacuum level puts them."}, "search": ["the learned potential PET-MAD, with D3's dispersion, relaxed 32 placings, and has a work of separation of 1.11 J/m² for this one", "RuP₂ ends, before relaxing and in one cell of its face, in P₂, Ru₂ at 0.4 Å, P₂ at 0.8 Å, P₂ at 2.5 Å", "BaHCl ends, before relaxing and in one cell of its face, in Cl, H at 0.6 Å, Ba at 1.3 Å, Ba at 1.7 Å"], "other_endings": [], "bonding": "shortest distance across 1.70 Å (H–Ru, the film's atom first); contacts within 1.17 times their covalent radii and 0.7 Å of both atoms' shortest: H–Ru 2.9 per nm² at 1.70 Å, Cl–Ru 2.9 per nm² at 2.57–2.61 Å, Ba–P 8.7 per nm² at 3.18–3.69 Å", "structure": {"cell_A": [[5.865, 5.891, 0.0], [-5.865, 5.891, 0.0], [0.0, 0.0, 53.76]], "symbols": "P P Ru Ru P P P P Ru Ru P P P P Ru Ru P P P P Ru Ru P P P P Ru Ru P P P P Ru Ru P P P P Ru Ru P P P P Ru Ru P P P P Ru Ru P P P P Ru Ru P P P P Ru Ru P P P P Ru Ru P P P P Ru Ru P P P P Ru Ru P P P P Ru Ru P P P P Ru Ru P P P P Ru Ru P P P P Ru Ru P P Cl H Ba Ba H Cl Cl H Ba Ba H Cl Cl H Ba Ba H Cl Cl H Ba Ba H Cl Cl H Ba Ba H Cl Cl H Ba Ba H Cl Cl H Ba Ba H Cl Cl H Ba Ba H Cl Cl H Ba Ba H Cl Cl H Ba Ba H Cl", "substrate_atoms": 108, "positions_from_the_learned_potential_A": [[-1.04, 9.61, 6.71], [1.89, 5.12, 6.71], [-0.27, 5.83, 7.12], [2.66, 3.01, 7.12], [0.47, 2.19, 7.22], [-2.46, 6.65, 7.22], [3.39, 3.68, 9.12], [0.46, 5.16, 9.12], [-1.76, 5.9, 9.54], [1.17, 2.94, 9.54], [-1.02, 8.09, 9.92], [-3.95, 6.64, 9.92], [1.95, 3.69, 11.61], [4.88, 5.15, 11.61], [-3.19, 5.89, 12.02], [-0.26, 8.84, 12.02], [-2.47, 8.09, 12.43], [0.46, 0.74, 12.43], [0.53, 3.69, 14.13], [3.46, 5.15, 14.13], [-4.62, 5.89, 14.54], [-1.68, 8.84, 14.54], [1.97, 2.2, 14.94], [-0.96, 6.64, 14.94], [-0.89, 9.58, 16.64], [2.04, 5.15, 16.64], [-0.17, 5.89, 17.05], [2.76, 2.95, 17.05], [0.55, 2.2, 17.46], [-2.39, 6.64, 17.46], [3.55, 3.69, 19.16], [0.62, 5.15, 19.16], [-1.6, 5.89, 19.56], [1.34, 2.95, 19.56], [-0.88, 8.09, 19.97], [-3.81, 6.64, 19.97], [2.13, 3.69, 21.67], [5.06, 5.15, 21.67], [-3.02, 5.89, 22.08], [-0.09, 8.84, 22.08], [-2.3, 8.09, 22.49], [0.63, 0.74, 22.49], [0.67, 3.68, 24.19], [3.61, 5.12, 24.15], [-4.46, 5.9, 24.61], [-1.53, 8.84, 24.55], [2.13, 2.21, 25.06], [-0.81, 6.59, 24.99], [-0.68, 9.61, 26.64], [2.25, 5.11, 26.6], [-5.77, 5.86, 27.18], [-2.86, 8.83, 27.0], [0.76, 2.26, 27.58], [-2.14, 6.61, 27.6], [-1.04, 3.72, 6.71], [-3.98, 5.12, 6.71], [5.6, 5.83, 7.12], [2.66, 8.9, 7.12], [0.47, 8.08, 7.22], [3.4, 6.65, 7.22], [-2.48, 3.68, 9.12], [0.46, 11.05, 9.12], [4.11, 5.9, 9.54], [1.17, 8.83, 9.54], [-1.02, 2.2, 9.92], [1.91, 6.64, 9.92], [1.95, 9.58, 11.61], [-0.98, 5.15, 11.61], [2.67, 5.89, 12.02], [-0.26, 2.95, 12.02], [3.39, 8.09, 12.43], [0.46, 6.64, 12.43], [0.53, 9.58, 14.13], [-2.4, 5.15, 14.13], [1.25, 5.89, 14.54], [-1.68, 2.95, 14.54], [1.97, 8.09, 14.94], [4.9, 6.64, 14.94], [-0.89, 3.69, 16.64], [-3.83, 5.15, 16.64], [5.69, 5.89, 17.05], [2.76, 8.84, 17.05], [0.55, 8.09, 17.46], [3.48, 6.64, 17.46], [-2.32, 3.69, 19.16], [0.62, 11.04, 19.16], [4.27, 5.89, 19.56], [1.34, 8.84, 19.56], [-0.88, 2.2, 19.97], [2.06, 6.64, 19.97], [2.13, 9.58, 21.67], [-0.81, 5.15, 21.67], [2.85, 5.89, 22.08], [-0.09, 2.95, 22.08], [3.57, 8.09, 22.49], [0.63, 6.64, 22.49], [0.67, 9.63, 24.15], [-2.28, 5.13, 24.2], [1.4, 5.86, 24.53], [-1.54, 2.96, 24.6], [2.07, 8.14, 24.99], [5.01, 6.61, 25.07], [-0.68, 3.69, 26.82], [-3.59, 5.16, 26.9], [0.08, 5.95, 26.96], [-2.84, 2.91, 27.16], [0.85, 8.09, 26.96], [3.79, 6.63, 27.07], [-0.63, 7.77, 47.05], [-3.05, 5.35, 46.54], [-3.5, 7.84, 45.83], [1.17, 9.6, 45.35], [-5.25, 6.09, 44.67], [-1.66, 9.7, 43.95], [-2.28, 6.12, 43.34], [1.29, 9.71, 42.71], [-5.12, 6.22, 41.92], [-0.4, 8.03, 41.58], [-0.95, 10.41, 40.78], [-3.25, 8.11, 40.18], [-3.86, 4.53, 39.48], [-0.3, 8.12, 38.9], [-0.85, 10.51, 38.1], [-1.98, 6.44, 37.76], [-2.53, 8.82, 36.96], [-4.84, 6.52, 36.37], [0.42, 8.83, 35.66], [-1.88, 6.53, 35.08], [-2.43, 8.92, 34.28], [-3.55, 4.86, 33.9], [-4.12, 7.2, 33.16], [-0.52, 10.85, 32.5], [-1.2, 7.19, 31.95], [-3.51, 4.86, 31.12], [-3.99, 7.28, 30.42], [0.65, 9.12, 30.02], [0.14, 11.47, 28.84], [-2.25, 9.43, 29.41], [2.3, 4.83, 47.05], [-0.11, 2.41, 46.54], [-0.57, 4.9, 45.83], [4.1, 6.65, 45.35], [-2.32, 3.15, 44.67], [1.27, 6.75, 43.95], [0.65, 3.17, 43.34], [4.22, 6.77, 42.71], [-2.19, 3.27, 41.92], [2.53, 5.08, 41.58], [1.98, 7.47, 40.78], [-0.32, 5.16, 40.18], [-0.93, 1.58, 39.48], [2.63, 5.18, 38.9], [2.08, 7.56, 38.1], [0.95, 3.49, 37.76], [0.4, 5.88, 36.96], [-1.9, 3.57, 36.37], [3.35, 5.89, 35.66], [1.05, 3.59, 35.08], [0.5, 5.97, 34.28], [-0.6, 1.94, 33.91], [-1.22, 4.28, 33.13], [2.38, 7.92, 32.51], [1.68, 4.22, 32.04], [-0.49, 2.04, 31.24], [-1.1, 4.36, 30.32], [3.73, 6.34, 30.18], [-2.79, 2.97, 28.84], [0.92, 6.16, 29.39]], "relaxed_positions_A": [[-1.04, 9.61, 6.71], [1.89, 5.12, 6.71], [-0.27, 5.83, 7.12], [2.66, 3.01, 7.12], [0.47, 2.19, 7.22], [-2.46, 6.65, 7.22], [3.39, 3.68, 9.12], [0.46, 5.16, 9.12], [-1.76, 5.9, 9.54], [1.17, 2.94, 9.54], [-1.02, 8.09, 9.92], [-3.95, 6.64, 9.92], [1.95, 3.69, 11.61], [4.88, 5.15, 11.61], [-3.19, 5.89, 12.02], [-0.26, 8.84, 12.02], [-2.47, 8.09, 12.43], [0.46, 0.74, 12.43], [0.53, 3.69, 14.13], [3.46, 5.15, 14.13], [-4.62, 5.89, 14.54], [-1.68, 8.84, 14.54], [1.97, 2.2, 14.94], [-0.96, 6.64, 14.94], [-0.89, 9.58, 16.64], [2.04, 5.15, 16.64], [-0.17, 5.89, 17.05], [2.76, 2.95, 17.05], [0.55, 2.2, 17.46], [-2.39, 6.64, 17.46], [3.55, 3.69, 19.16], [0.62, 5.15, 19.16], [-1.6, 5.89, 19.56], [1.34, 2.95, 19.56], [-0.88, 8.09, 19.97], [-3.81, 6.64, 19.97], [2.13, 3.69, 21.67], [5.06, 5.15, 21.67], [-3.02, 5.89, 22.08], [-0.09, 8.84, 22.08], [-2.3, 8.09, 22.49], [0.63, 0.74, 22.49], [0.67, 3.68, 24.2], [3.6, 5.12, 24.17], [-4.48, 5.9, 24.62], [-1.52, 8.84, 24.57], [2.12, 2.21, 25.07], [-0.85, 6.6, 25.0], [-0.74, 9.62, 26.7], [2.19, 5.09, 26.63], [-5.82, 5.86, 27.18], [-2.91, 8.83, 27.03], [0.72, 2.27, 27.68], [-2.17, 6.61, 27.68], [-1.04, 3.72, 6.71], [-3.98, 5.12, 6.71], [5.6, 5.83, 7.12], [2.66, 8.9, 7.12], [0.47, 8.08, 7.22], [3.4, 6.65, 7.22], [-2.48, 3.68, 9.12], [0.46, 11.05, 9.12], [4.11, 5.9, 9.54], [1.17, 8.83, 9.54], [-1.02, 2.2, 9.92], [1.91, 6.64, 9.92], [1.95, 9.58, 11.61], [-0.98, 5.15, 11.61], [2.67, 5.89, 12.02], [-0.26, 2.95, 12.02], [3.39, 8.09, 12.43], [0.46, 6.64, 12.43], [0.53, 9.58, 14.13], [-2.4, 5.15, 14.13], [1.25, 5.89, 14.54], [-1.68, 2.95, 14.54], [1.97, 8.09, 14.94], [4.9, 6.64, 14.94], [-0.89, 3.69, 16.64], [-3.83, 5.15, 16.64], [5.69, 5.89, 17.05], [2.76, 8.84, 17.05], [0.55, 8.09, 17.46], [3.48, 6.64, 17.46], [-2.32, 3.69, 19.16], [0.62, 11.04, 19.16], [4.27, 5.89, 19.56], [1.34, 8.84, 19.56], [-0.88, 2.2, 19.97], [2.06, 6.64, 19.97], [2.13, 9.58, 21.67], [-0.81, 5.15, 21.67], [2.85, 5.89, 22.08], [-0.09, 2.95, 22.08], [3.57, 8.09, 22.49], [0.63, 6.64, 22.49], [0.65, 9.63, 24.16], [-2.29, 5.13, 24.21], [1.39, 5.87, 24.53], [-1.55, 2.95, 24.6], [2.08, 8.11, 24.94], [5.04, 6.64, 25.03], [-0.7, 3.68, 26.9], [-3.61, 5.17, 26.95], [0.04, 5.95, 26.98], [-2.89, 2.9, 27.13], [0.81, 8.07, 26.98], [3.76, 6.64, 27.09], [-0.63, 7.79, 47.12], [-3.05, 5.37, 46.61], [-3.5, 7.86, 45.89], [1.17, 9.62, 45.42], [-5.25, 6.11, 44.74], [-1.66, 9.72, 44.01], [-2.28, 6.14, 43.41], [1.29, 9.74, 42.78], [-5.12, 6.24, 41.99], [-0.4, 8.05, 41.64], [-0.95, 10.43, 40.85], [-3.25, 8.13, 40.25], [-3.86, 4.55, 39.55], [-0.3, 8.14, 38.96], [-0.85, 10.53, 38.16], [-1.98, 6.46, 37.83], [-2.53, 8.84, 37.03], [-4.84, 6.54, 36.44], [0.42, 8.85, 35.73], [-1.88, 6.55, 35.15], [-2.43, 8.94, 34.35], [-3.56, 4.87, 33.99], [-4.13, 7.22, 33.23], [-0.52, 10.85, 32.53], [-1.2, 7.22, 31.99], [-3.54, 4.85, 31.14], [-4.0, 7.3, 30.52], [0.61, 9.1, 30.09], [0.17, 11.46, 28.85], [-2.3, 9.45, 29.45], [2.3, 4.85, 47.12], [-0.11, 2.43, 46.61], [-0.57, 4.92, 45.89], [4.1, 6.67, 45.42], [-2.31, 3.17, 44.74], [1.27, 6.77, 44.01], [0.65, 3.19, 43.41], [4.23, 6.79, 42.78], [-2.19, 3.29, 41.99], [2.53, 5.1, 41.64], [1.98, 7.49, 40.85], [-0.32, 5.18, 40.25], [-0.93, 1.6, 39.55], [2.63, 5.2, 38.96], [2.08, 7.58, 38.16], [0.95, 3.51, 37.83], [0.4, 5.9, 37.03], [-1.9, 3.59, 36.44], [3.35, 5.91, 35.73], [1.05, 3.61, 35.15], [0.5, 5.99, 34.35], [-0.61, 1.96, 34.0], [-1.23, 4.29, 33.18], [2.36, 7.94, 32.54], [1.71, 4.27, 32.1], [-0.5, 2.05, 31.31], [-1.11, 4.38, 30.42], [3.73, 6.34, 30.27], [-2.79, 3.0, 28.82], [0.93, 6.15, 29.43]], "largest_force_eV_per_A": 0.07}, "notes_on_the_results": {"warnings": ["Alone, the slab of RuP₂ carries a field, by which its bare levels were moved 0.12 eV.", "Alone, the slab of RuP₂ has states deep in its gap, as a face that isn't fully reconstructed does. Its bare levels, the dipole and the work may therefore be far from a real surface's, and so may the line-up where the crystals hardly bond.", "The joined cell has next to no gap in r²SCAN, so the offsets depend on how the states there are filled."]}, "run_times": ["structure search with the learned potential PET-MAD and D3 (168 atoms): 267 s on 16 vCPUs (AMD EPYC).", "r²SCAN+rVV10 potentials and edges of a bulk crystal in our DFT code, 2 runs (6 atoms): 5 to 6 s each on 16 vCPUs (AMD EPYC).", "HSE06 band edges of a bulk crystal in our DFT code, 2 runs (6 atoms): 5 to 6 s each on 16 vCPUs (AMD EPYC).", "r²SCAN+rVV10 relaxation of a slab in our DFT code, 3 runs (60 to 168 atoms): 36 to 436 s each on 16 vCPUs (Intel Xeon).", "r²SCAN+rVV10 single point of a slab in our DFT code, 3 runs (60 to 168 atoms): 50 to 966 s each on 16 vCPUs (AMD EPYC, Intel Xeon)."]}